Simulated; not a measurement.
{"formula": "Cs2(AsF6)F2", "space_group": "C2/m", "property": "refractive index and optical absorption", "method": {"name": "r²SCAN by independent particles, moved to HSE06's gap, without excitons, local fields, phonons or spin–orbit coupling", "program": "dft", "known_error": "We have no test on magnets, and in our tests on 54 other crystals with direct gaps over 1.2 eV, it missed the refractive index measured below the gap by 3% on average."}, "notes": ["In a magnet one shift for all transitions is crude, and those within an ion's own shell, which colour many such crystals, are missing.", "The onsets share the error of HSE06's gap. We have no test on such magnets, and in our tests on 44 magnetic insulators of 3d metals HSE06 missed the measured gap by 0.7 eV on average.", "Coordinates of k are in the reciprocal axes of the conventional cell.", "The remaining notes are on the crystal's structure and ground state.", "Where the moments lie on non-metals, the gap in r²SCAN can be far narrower than a hybrid functional's.", "r²SCAN can choose the wrong magnetic order, or give one to a crystal that really has none."], "caution": "The crystal's structure or ground state is in some doubt; see the notes after the results.", "values": {"refractive_index_at_long_wavelengths": 1.4, "electronic_permittivity": 1.95, "refractive_index_at_589_nm": 1.41, "refractive_index_at_589_nm_by_polarisation": {"along b": 1.36, "at 20° from a": 1.37, "at 43° from c": 1.49}, "birefringence_at_long_wavelengths": 0.115, "birefringence_at_589_nm": 0.136, "abbe_number": 43, "onset_of_direct_absorption_at_1_per_μm_eV": 4.5, "onset_above_band_gap_eV": 0.11, "onset_of_direct_absorption_at_10_per_μm_eV": 5.08, "direct_absorption_at_589_nm_per_μm": 0, "efficiency_of_an_ideal_solar_cell_0.5_μm_thick_by_direct_absorption_percent": 0.0}, "structure": {"cell": {"a": 11.879, "b": 8.474, "c": 5.292, "beta": 112.93}, "sites": [["Cs", "4i", 0.3221, 0, 0.7124], ["As", "2a", 0, 0, 0], ["F", "4i", 0.0833, 0, 0.7952], ["F", "4i", 0.4357, 0, 0.3129], ["F", "8j", 0.0967, 0.1453, 0.2065]], "relaxed_in": "r²SCAN", "starting_structure": "a guess, made by putting other elements into a known structure and scaling its cell"}, "ground_state": {"method": "r²SCAN", "program": "dft", "energy_above_hull_meV_per_atom": 47, "magnetic_order": "ferromagnetic", "kind_of_order_is_decided_in_this_method": false}, "notes_on_the_results": {"notes": ["Every transition is moved up by 1.95 eV, which makes the least direct gap 4.39 eV, as in HSE06. That is also its band gap.", "The transition across r²SCAN's least direct gap, at the zone-boundary point k = (0.5, 0.5, 0), is forbidden or nearly so: its Kane energy 2|p|²/m is under 0.01 eV. The first transition at that point whose mean Kane energy is 1 eV or more lies 1.00 eV higher.", "Some polarisation reaches 1 per μm at 4.48 eV, and each has done so by 9.39 eV. But they don't all reach it at once until 9.84 eV.", "Up to 11 eV, the mean ε₂, smoothed by 0.1 eV, has peaks of 0.17 at 4.6 eV, 2.9 at 5.4 eV and 1.4 at 10.2 eV.", "The remaining notes are on the crystal's structure and ground state.", "The magnetic order is undecided, since the lowest states are too close to rank with confidence."]}, "run_times": {"this_property": ["HSE06 single point with band energies (11 atoms, 36 k-points, bands at 7 k-points, spin-polarised): 40 s on 16 vCPUs (Intel Xeon).", "r²SCAN single point with independent-particle optics (11 atoms, 192 k-points, 96-point k-mesh for the optics, 92 bands, k·p interpolation between the k-points, spin-polarised): 70 s on 16 vCPUs (Intel Xeon).", "r²SCAN single point with independent-particle optics (11 atoms, 192 k-points, 1 k-point for the optics, 19 empty bands, spin-polarised): 37 s on 16 vCPUs (Intel Xeon).", "Together these used 39 vCPU-minutes."]}}